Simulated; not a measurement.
{"material": "Cmc2₁ Bi₂GeO₅(100) on Fd-3m C(100)", "family": "junctions of semiconductors and insulators", "design": {"substrate": "C", "film": "Bi2GeO5", "fit": 1}, "method": "One abrupt interface between two stoichiometric slabs in vacuum, at 0 K, with the film strained to the substrate. Indices are on the axes of each space group's standard setting. Each crystal was relaxed beforehand in r²SCAN+rVV10 in VASP. The learned potential PET-MAD ranked its faces and endings, and with D3 chose the arrangement, and but for magnetic metals and some other magnets set the film's thinning and inner displacements and each slab's far face, which DFT holds as they are. r²SCAN+rVV10 in our DFT code (PAW, 480 eV, dipole correction) relaxed up to 6 Å on each side of the interface, and the same atoms of each slab alone, for up to three pairs of endings. The values are those of the pair with the highest work of separation less the cost of its two cuts, which is the potential's less what the bare slabs gain in DFT. That pair's bare substrate is then looked up in a table, made once beforehand, of the slabs that this library's calculations relaxed for the same cut of that face. The lowest in the same cell and on the same k-mesh is taken, unless one on another mesh, or in a smaller cell that tiles this one, is clearly lower. Any with more paired anions is passed over. The table's slab is run as it stands, in this cell and on this k-mesh, and here it's 0.81 J/m² lower than the search's own. So the work of separation, the substrate's bare levels and the dipole are that slab's. The bare film is the search's own, and may not be its lowest. The field that carries the joined cell's band edges to the interface is still fitted with the search's own slab. Band edges are those of the unstrained bulk crystals in HSE06, plus any spin–orbit shift, lined up by the atoms' potentials in each slab's middle, and followed to the interface along any field there. The spin–orbit shifts of Bi₂GeO₅ are HSE06's own, on that build. They're how far the whole zone's edges move, against the mean potential, when the coupling is turned on.", "check_against_measurements": {"summary": "The valence offsets were compared with published measurements on 103 pairs, whatever face was measured, and the conduction offsets on 40, many of them derived from measured gaps. They were 0.91 and 0.93 eV off (root mean square). Half of the valence offsets were within 0.38 eV, but 19 missed by over 1 eV, and the worst by 3.9 eV. Sorted afterwards, those with a face that is said to be made neutral by a partly filled plane, or with a warning of a field, did no better than predicting no change, and those with a gap of over 6 eV were about 1.2 eV off. The work and the dipole are unchecked. About a fifth of the library was added after this comparison: most of its magnets, ordered alloys and semimetals, every crystal of over 24 atoms, and those with Pr, Nd or a noble gas.", "properties": {"valence offset": {"bar": "missed, with a mean error in a change of 0.92 eV, against a bar of 0.35 and 1.76 for predicting no change", "least_change_taken_as_resolved": "0.95 eV"}, "conduction offset": {"bar": "missed, with a mean error in a change of 0.70 eV, against a bar of 0.35 and 1.42 for predicting no change", "least_change_taken_as_resolved": "0.95 eV"}}}, "known_limit": "Our DFT code often warns that a k-mesh, which is shifted off Γ, lacks the crystal's symmetry. For 107 bulk crystals with that warning, the HSE06 gaps were within 0.1 eV of VASP's. Its effect on the slabs is untested.", "warnings": ["Nothing tests how far the two crystals would react in time, or whether this interface could be grown. Other faces, endings or oxygen contents can give very different values."], "caution": "Some of these results are doubtful; see the notes after them.", "substrate": {"formula": "C", "space_group": "Fd-3m", "lattice_lengths_A": [3.559, 3.559, 3.559], "face": "(100)", "cells_in_the_ending": 1, "outer_planes_before_relaxing": "C, C at 0.9 Å, C at 1.8 Å, C at 2.7 Å", "hse06_gap_eV": 5.3, "r2scan_rvv10_gap_without_spin_orbit_coupling_eV": 4.34, "spin_orbit_coupling_included": false, "bare_ionisation_energy_eV": null, "bare_electron_affinity_eV": null}, "film": {"formula": "Bi2GeO5", "space_group": "Cmc2_1", "lattice_lengths_A": [15.671, 5.484, 5.356], "face": "(100)", "cells_in_the_ending": 1, "outer_planes_before_relaxing": "O₂, Bi₂ at 1.3 Å, O₂ at 2.4 Å (the cut goes through a plane of O₄, and leaves it partly filled, with O₂)", "on_the_relaxed_bare_face": "each element's outermost atom lies at a depth of 0.0 Å for O, 0.1 Å for Bi and 3.6 Å for Ge", "note": "The lattice lengths are the unstrained crystal's, and the bare levels the strained film's.", "hse06_gap_eV": 3.43, "r2scan_rvv10_gap_without_spin_orbit_coupling_eV": 2.92, "spin_orbit_coupling_included": true, "bare_ionisation_energy_eV": null, "bare_electron_affinity_eV": null}, "fit": "2 cells of Bi₂GeO₅(100) on 9 of C(100), with [011] along [011], in 57.0 Å² and 258 atoms; the film is strained by −0.3% and −2.6% in the plane and +1.6% along its normal", "values": {"valence_offset_eV": null, "conduction_offset_eV": null, "work_of_separation_J_per_m2": null, "shortest_distance_across_A": 1.22, "interface_dipole_eV": null, "alignment": null}, "standard_errors": {}, "definitions": {"valence_offset_eV": "The film's valence edge less the substrate's.", "conduction_offset_eV": "The film's conduction edge less the substrate's.", "work_of_separation_J_per_m2": "The energy to part the interface into two relaxed slabs, with the film still strained.", "shortest_distance_across_A": "The shortest distance between an atom of the substrate and one of the film.", "interface_dipole_eV": "How far joining raises the film's levels against the substrate's, from where a common vacuum level puts them."}, "search": ["C ends, before relaxing and in one cell of its face, in C, C at 0.9 Å, C at 1.8 Å, C at 2.7 Å", "Bi₂GeO₅ ends, before relaxing and in one cell of its face, in O₂, Bi₂ at 1.3 Å, O₂ at 2.4 Å (the cut goes through a plane of O₄, and leaves it partly filled, with O₂)", "the far face of C, away from the interface, is capped with hydrogen, which the count of atoms includes"], "other_endings": [], "bonding": "shortest distance across 1.22 Å (O–C, the film's atom first); contacts within 1.17 times their covalent radii and 0.7 Å of both atoms' shortest: O–C 7.0 per nm² at 1.22–1.39 Å, Bi–C 8.8 per nm² at 2.30–2.53 Å", "structure": {"cell_A": [[7.549, 0.0, 0.0], [0.0, 7.549, 0.0], [0.0, 0.0, 53.76]], "symbols": "C C C C C C C C C C C C C C C C H H C C C C C C C C C C C C C C C C H H C C C C C C C C C C C C C C C C H H C C C C C C C C C C C C C C C C H H C C C C C C C C C C C C C C C C H H C C C C C C C C C C C C C C C C H H C C C C C C C C C C C C C C C C H H C C C C C C C C C C C C C C C C H H C C C C C C C C C C C C C C C C H H O O Bi Bi O O Ge Ge O O O O Bi Bi O O O O Bi Bi O O Ge Ge O O O O Bi Bi O O O O Bi Bi O O Ge Ge O O O O Bi Bi O O O O Bi Bi O O Ge Ge O O O O Bi Bi O O O O Bi Bi O O Ge Ge O O O O Bi Bi O O O O Bi Bi O O Ge Ge O O O O Bi Bi O O", "substrate_atoms": 162, "positions_from_the_learned_potential_A": [[0.15, 1.26, 8.42], [7.54, 0.0, 9.25], [1.26, 0.0, 10.15], [1.26, 1.26, 11.04], [7.55, 1.26, 11.92], [0.0, 0.0, 12.81], [1.26, 0.0, 13.7], [1.26, 1.26, 14.59], [0.0, 1.26, 15.48], [0.0, 0.0, 16.37], [1.26, 0.0, 17.26], [1.26, 1.25, 18.13], [7.55, 1.25, 18.99], [0.01, 0.04, 19.9], [1.25, 7.54, 20.82], [1.66, 1.26, 21.59], [7.3, 1.26, 7.4], [1.15, 1.26, 8.17], [0.15, 3.78, 8.42], [7.54, 2.52, 9.25], [1.26, 2.52, 10.15], [1.26, 3.77, 11.04], [7.55, 3.77, 11.92], [0.0, 2.52, 12.81], [1.26, 2.52, 13.7], [1.26, 3.77, 14.59], [0.0, 3.77, 15.48], [0.0, 2.52, 16.37], [1.26, 2.52, 17.26], [1.26, 3.78, 18.12], [0.01, 3.76, 19.0], [0.01, 2.46, 19.87], [1.25, 2.51, 20.81], [0.78, 3.76, 21.64], [7.3, 3.78, 7.4], [1.15, 3.77, 8.17], [0.15, 6.29, 8.42], [7.54, 5.03, 9.25], [1.26, 5.03, 10.15], [1.26, 6.29, 11.04], [7.55, 6.29, 11.92], [0.0, 5.03, 12.81], [1.26, 5.03, 13.7], [1.26, 6.29, 14.59], [0.0, 6.29, 15.48], [0.0, 5.03, 16.37], [1.26, 5.03, 17.26], [1.26, 6.29, 18.13], [0.01, 6.3, 19.01], [0.01, 5.03, 19.82], [1.18, 5.03, 20.8], [0.89, 6.27, 21.63], [7.3, 6.29, 7.4], [1.15, 6.29, 8.17], [2.66, 1.26, 8.42], [2.51, 0.0, 9.25], [3.77, 0.0, 10.15], [3.78, 1.26, 11.04], [2.52, 1.26, 11.92], [2.52, 0.0, 12.81], [3.77, 0.0, 13.7], [3.77, 1.26, 14.59], [2.52, 1.26, 15.48], [2.52, 0.0, 16.37], [3.77, 0.0, 17.26], [3.77, 1.26, 18.16], [2.51, 1.25, 19.04], [2.48, 7.49, 19.9], [3.7, 7.54, 20.9], [3.26, 1.27, 21.63], [2.27, 1.26, 7.4], [3.67, 1.26, 8.17], [2.66, 3.78, 8.42], [2.51, 2.52, 9.25], [3.77, 2.52, 10.15], [3.78, 3.77, 11.04], [2.52, 3.77, 11.92], [2.52, 2.52, 12.81], [3.77, 2.52, 13.7], [3.77, 3.77, 14.59], [2.52, 3.77, 15.48], [2.52, 2.52, 16.37], [3.77, 2.52, 17.26], [3.78, 3.79, 18.15], [2.51, 3.79, 19.02], [2.49, 2.58, 19.88], [3.69, 2.52, 20.84], [3.82, 3.78, 21.65], [2.27, 3.78, 7.4], [3.67, 3.77, 8.17], [2.66, 6.29, 8.42], [2.51, 5.03, 9.25], [3.77, 5.03, 10.15], [3.78, 6.29, 11.04], [2.52, 6.29, 11.92], [2.52, 5.03, 12.81], [3.77, 5.03, 13.7], [3.77, 6.29, 14.59], [2.52, 6.29, 15.48], [2.52, 5.03, 16.37], [3.77, 5.03, 17.26], [3.77, 6.28, 18.16], [2.51, 6.28, 19.03], [2.49, 5.03, 19.94], [3.79, 5.08, 20.88], [3.64, 6.31, 21.69], [2.27, 6.29, 7.4], [3.67, 6.29, 8.17], [5.18, 1.26, 8.42], [5.03, 0.0, 9.25], [6.29, 0.0, 10.15], [6.29, 1.26, 11.04], [5.03, 1.26, 11.92], [5.03, 0.0, 12.81], [6.29, 0.0, 13.7], [6.29, 1.26, 14.59], [5.03, 1.26, 15.48], [5.03, 0.0, 16.37], [6.29, 0.0, 17.26], [6.28, 1.25, 18.15], [5.03, 1.25, 19.08], [5.03, 7.55, 20.01], [6.37, 7.54, 20.89], [6.35, 1.29, 21.65], [4.79, 1.26, 7.4], [6.19, 1.26, 8.17], [5.18, 3.78, 8.42], [5.03, 2.52, 9.25], [6.29, 2.52, 10.15], [6.29, 3.77, 11.04], [5.03, 3.77, 11.92], [5.03, 2.52, 12.81], [6.29, 2.52, 13.7], [6.29, 3.77, 14.59], [5.03, 3.77, 15.48], [5.03, 2.52, 16.37], [6.29, 2.52, 17.26], [6.29, 3.77, 18.15], [5.03, 3.78, 19.06], [5.03, 2.52, 19.96], [6.34, 2.53, 20.81], [6.73, 3.77, 21.59], [4.79, 3.78, 7.4], [6.19, 3.77, 8.17], [5.18, 6.29, 8.42], [5.03, 5.03, 9.25], [6.29, 5.03, 10.15], [6.29, 6.29, 11.04], [5.03, 6.29, 11.92], [5.03, 5.03, 12.81], [6.29, 5.03, 13.7], [6.29, 6.29, 14.59], [5.03, 6.29, 15.48], [5.03, 5.03, 16.37], [6.29, 5.03, 17.26], [6.29, 6.3, 18.15], [5.04, 6.3, 19.07], [5.08, 5.04, 19.97], [6.41, 5.02, 20.79], [6.81, 6.25, 21.69], [4.79, 6.29, 7.4], [6.19, 6.29, 8.17], [5.72, 6.04, 46.35], [0.99, 7.0, 46.36], [6.78, 0.07, 45.49], [2.57, 0.5, 45.49], [4.76, 4.75, 43.98], [3.48, 2.26, 43.98], [4.71, 1.79, 42.86], [4.29, 5.98, 42.86], [2.54, 6.27, 43.16], [4.99, 0.04, 43.16], [4.26, 2.05, 41.2], [4.56, 5.54, 41.2], [2.66, 0.31, 40.19], [6.6, 0.14, 40.19], [0.81, 0.13, 38.92], [6.41, 5.86, 38.92], [4.52, 0.2, 38.85], [2.7, 5.79, 38.84], [4.72, 2.03, 37.57], [4.55, 5.98, 37.58], [2.72, 7.2, 36.45], [5.92, 0.21, 36.45], [6.65, 7.46, 34.9], [2.41, 0.37, 34.9], [4.44, 4.55, 34.91], [3.28, 1.93, 34.91], [5.92, 0.21, 33.36], [2.72, 7.21, 33.36], [4.54, 5.98, 32.23], [4.71, 2.03, 32.23], [2.7, 5.79, 30.96], [4.52, 0.19, 30.96], [6.41, 5.86, 30.89], [0.82, 0.12, 30.88], [6.6, 0.14, 29.61], [2.66, 0.32, 29.62], [4.57, 5.2, 28.41], [3.83, 2.12, 28.33], [4.79, 1.83, 26.93], [4.28, 6.03, 26.93], [2.54, 6.38, 26.83], [5.22, 0.04, 27.13], [4.55, 1.87, 25.24], [4.86, 5.62, 25.35], [2.48, 1.61, 23.86], [6.29, 7.38, 24.88], [6.35, 1.4, 22.87], [6.29, 6.05, 22.97], [1.95, 2.26, 46.35], [4.76, 3.22, 46.36], [3.0, 3.84, 45.49], [6.34, 4.28, 45.49], [0.98, 0.97, 43.98], [7.25, 6.03, 43.98], [0.93, 5.57, 42.86], [0.52, 2.21, 42.86], [6.32, 2.5, 43.16], [1.22, 3.82, 43.16], [0.49, 5.83, 41.2], [0.79, 1.77, 41.2], [6.43, 4.09, 40.19], [2.82, 3.92, 40.19], [4.59, 3.9, 38.92], [2.63, 2.08, 38.92], [0.74, 3.97, 38.85], [6.48, 2.01, 38.84], [0.94, 5.8, 37.57], [0.77, 2.2, 37.58], [6.5, 3.42, 36.45], [2.15, 3.99, 36.45], [2.87, 3.68, 34.9], [6.19, 4.15, 34.9], [0.66, 0.78, 34.91], [7.06, 5.71, 34.91], [2.14, 3.98, 33.36], [6.5, 3.43, 33.36], [0.77, 2.2, 32.23], [0.94, 5.8, 32.23], [6.48, 2.01, 30.96], [0.74, 3.97, 30.96], [2.63, 2.08, 30.89], [4.59, 3.9, 30.88], [2.83, 3.92, 29.61], [6.44, 4.09, 29.62], [0.84, 1.53, 28.52], [0.26, 5.81, 28.41], [1.02, 5.45, 26.89], [0.45, 2.24, 26.99], [6.3, 2.75, 27.23], [1.43, 3.72, 26.78], [0.16, 5.78, 25.41], [0.47, 1.32, 25.52], [6.48, 3.94, 23.86], [2.36, 6.12, 23.53], [4.07, 3.74, 22.85], [1.1, 3.77, 23.01]], "relaxed_positions_A": [[0.15, 1.26, 8.42], [7.54, 0.0, 9.25], [1.26, 0.0, 10.15], [1.26, 1.26, 11.04], [7.55, 1.26, 11.92], [0.0, 0.0, 12.81], [1.26, 0.0, 13.7], [1.26, 1.26, 14.59], [0.0, 1.26, 15.48], [0.0, 0.0, 16.37], [1.26, 0.0, 17.26], [1.26, 1.25, 18.14], [7.55, 1.25, 19.01], [0.02, 0.04, 19.91], [1.26, 7.55, 20.82], [1.66, 1.27, 21.63], [7.3, 1.26, 7.4], [1.15, 1.26, 8.17], [0.15, 3.78, 8.42], [7.54, 2.52, 9.25], [1.26, 2.52, 10.15], [1.26, 3.77, 11.04], [7.55, 3.77, 11.92], [0.0, 2.52, 12.81], [1.26, 2.52, 13.7], [1.26, 3.77, 14.59], [0.0, 3.77, 15.48], [0.0, 2.52, 16.37], [1.26, 2.52, 17.26], [1.26, 3.78, 18.13], [0.01, 3.76, 19.0], [0.02, 2.47, 19.88], [1.25, 2.51, 20.82], [0.77, 3.77, 21.65], [7.3, 3.78, 7.4], [1.15, 3.77, 8.17], [0.15, 6.29, 8.42], [7.54, 5.03, 9.25], [1.26, 5.03, 10.15], [1.26, 6.29, 11.04], [7.55, 6.29, 11.92], [0.0, 5.03, 12.81], [1.26, 5.03, 13.7], [1.26, 6.29, 14.59], [0.0, 6.29, 15.48], [0.0, 5.03, 16.37], [1.26, 5.03, 17.26], [1.26, 6.29, 18.13], [0.01, 6.31, 19.01], [0.01, 5.04, 19.82], [1.17, 5.04, 20.8], [0.92, 6.29, 21.62], [7.3, 6.29, 7.4], [1.15, 6.29, 8.17], [2.66, 1.26, 8.42], [2.51, 0.0, 9.25], [3.77, 0.0, 10.15], [3.78, 1.26, 11.04], [2.52, 1.26, 11.92], [2.52, 0.0, 12.81], [3.77, 0.0, 13.7], [3.77, 1.26, 14.59], [2.52, 1.26, 15.48], [2.52, 0.0, 16.37], [3.77, 0.0, 17.26], [3.78, 1.26, 18.17], [2.51, 1.26, 19.05], [2.49, 7.5, 19.91], [3.72, 7.53, 20.91], [3.3, 1.26, 21.65], [2.27, 1.26, 7.4], [3.67, 1.26, 8.17], [2.66, 3.78, 8.42], [2.51, 2.52, 9.25], [3.77, 2.52, 10.15], [3.78, 3.77, 11.04], [2.52, 3.77, 11.92], [2.52, 2.52, 12.81], [3.77, 2.52, 13.7], [3.77, 3.77, 14.59], [2.52, 3.77, 15.48], [2.52, 2.52, 16.37], [3.77, 2.52, 17.26], [3.78, 3.78, 18.16], [2.51, 3.79, 19.03], [2.49, 2.58, 19.91], [3.7, 2.51, 20.85], [3.83, 3.76, 21.66], [2.27, 3.78, 7.4], [3.67, 3.77, 8.17], [2.66, 6.29, 8.42], [2.51, 5.03, 9.25], [3.77, 5.03, 10.15], [3.78, 6.29, 11.04], [2.52, 6.29, 11.92], [2.52, 5.03, 12.81], [3.77, 5.03, 13.7], [3.77, 6.29, 14.59], [2.52, 6.29, 15.48], [2.52, 5.03, 16.37], [3.77, 5.03, 17.26], [3.78, 6.29, 18.16], [2.51, 6.28, 19.03], [2.47, 5.03, 19.95], [3.78, 5.05, 20.87], [3.62, 6.27, 21.68], [2.27, 6.29, 7.4], [3.67, 6.29, 8.17], [5.18, 1.26, 8.42], [5.03, 0.0, 9.25], [6.29, 0.0, 10.15], [6.29, 1.26, 11.04], [5.03, 1.26, 11.92], [5.03, 0.0, 12.81], [6.29, 0.0, 13.7], [6.29, 1.26, 14.59], [5.03, 1.26, 15.48], [5.03, 0.0, 16.37], [6.29, 0.0, 17.26], [6.28, 1.25, 18.15], [5.03, 1.25, 19.08], [5.04, 7.54, 20.01], [6.36, 7.55, 20.89], [6.37, 1.29, 21.67], [4.79, 1.26, 7.4], [6.19, 1.26, 8.17], [5.18, 3.78, 8.42], [5.03, 2.52, 9.25], [6.29, 2.52, 10.15], [6.29, 3.77, 11.04], [5.03, 3.77, 11.92], [5.03, 2.52, 12.81], [6.29, 2.52, 13.7], [6.29, 3.77, 14.59], [5.03, 3.77, 15.48], [5.03, 2.52, 16.37], [6.29, 2.52, 17.26], [6.29, 3.77, 18.15], [5.03, 3.78, 19.07], [5.03, 2.51, 19.97], [6.34, 2.52, 20.81], [6.72, 3.77, 21.58], [4.79, 3.78, 7.4], [6.19, 3.77, 8.17], [5.18, 6.29, 8.42], [5.03, 5.03, 9.25], [6.29, 5.03, 10.15], [6.29, 6.29, 11.04], [5.03, 6.29, 11.92], [5.03, 5.03, 12.81], [6.29, 5.03, 13.7], [6.29, 6.29, 14.59], [5.03, 6.29, 15.48], [5.03, 5.03, 16.37], [6.29, 5.03, 17.26], [6.29, 6.3, 18.15], [5.04, 6.29, 19.08], [5.08, 5.04, 19.97], [6.41, 5.03, 20.8], [6.77, 6.26, 21.71], [4.79, 6.29, 7.4], [6.19, 6.29, 8.17], [5.68, 6.06, 46.39], [0.95, 7.02, 46.4], [6.74, 0.09, 45.53], [2.53, 0.53, 45.53], [4.72, 4.77, 44.02], [3.44, 2.28, 44.02], [4.67, 1.82, 42.9], [4.26, 6.01, 42.9], [2.5, 6.29, 43.2], [4.96, 0.07, 43.2], [4.23, 2.08, 41.24], [4.53, 5.56, 41.24], [2.62, 0.34, 40.23], [6.56, 0.16, 40.23], [0.78, 0.15, 38.96], [6.37, 5.88, 38.96], [4.48, 0.22, 38.89], [2.67, 5.81, 38.88], [4.68, 2.05, 37.61], [4.51, 6.0, 37.62], [2.69, 7.22, 36.49], [5.88, 0.23, 36.49], [6.61, 7.48, 34.94], [2.37, 0.39, 34.94], [4.4, 4.58, 34.95], [3.25, 1.96, 34.95], [5.88, 0.23, 33.4], [2.69, 7.23, 33.4], [4.51, 6.0, 32.27], [4.68, 2.05, 32.27], [2.66, 5.81, 31.0], [4.48, 0.22, 31.0], [6.37, 5.88, 30.92], [0.78, 0.15, 30.92], [6.57, 0.16, 29.65], [2.62, 0.34, 29.65], [4.54, 5.26, 28.47], [3.81, 2.15, 28.36], [4.79, 1.88, 26.97], [4.25, 6.05, 26.97], [2.51, 6.41, 26.86], [5.19, 0.08, 27.14], [4.61, 1.93, 25.27], [4.83, 5.63, 25.39], [2.45, 1.51, 23.84], [6.24, 7.44, 24.93], [6.44, 1.39, 22.89], [6.22, 6.08, 22.96], [1.91, 2.29, 46.39], [4.73, 3.25, 46.4], [2.97, 3.87, 45.53], [6.3, 4.3, 45.53], [0.94, 1.0, 44.02], [7.22, 6.06, 44.02], [0.9, 5.59, 42.9], [0.48, 2.23, 42.9], [6.28, 2.52, 43.2], [1.18, 3.84, 43.2], [0.45, 5.85, 41.24], [0.75, 1.79, 41.24], [6.39, 4.11, 40.23], [2.79, 3.94, 40.23], [4.55, 3.92, 38.96], [2.59, 2.1, 38.96], [0.71, 3.99, 38.89], [6.44, 2.04, 38.88], [0.91, 5.83, 37.61], [0.74, 2.23, 37.62], [6.46, 3.45, 36.49], [2.11, 4.01, 36.49], [2.84, 3.7, 34.94], [6.15, 4.17, 34.94], [0.62, 0.8, 34.95], [7.02, 5.73, 34.95], [2.11, 4.01, 33.4], [6.46, 3.46, 33.4], [0.73, 2.23, 32.27], [0.9, 5.83, 32.27], [6.44, 2.04, 31.0], [0.71, 3.99, 31.0], [2.6, 2.11, 30.92], [4.55, 3.92, 30.92], [2.79, 3.94, 29.65], [6.4, 4.11, 29.65], [0.82, 1.59, 28.6], [0.24, 5.85, 28.43], [0.99, 5.48, 26.91], [0.43, 2.27, 27.06], [6.28, 2.8, 27.3], [1.39, 3.75, 26.82], [0.15, 5.83, 25.41], [0.41, 1.27, 25.64], [6.49, 3.94, 23.86], [2.41, 6.04, 23.65], [4.05, 3.76, 22.87], [1.08, 3.82, 23.0]], "largest_force_eV_per_A": 0.216}, "notes_on_the_results": {"warnings": ["Alone, the slab of C has states deep in its gap, as a face that isn't fully reconstructed does. Its bare levels, the dipole and the work may therefore be far from a real surface's, and so may the line-up where the crystals hardly bond.", "Bi₂GeO₅'s bare levels, and so the dipole, are those of its partly filled plane, and may be far from a real surface's. So may the line-up, where the crystals hardly bond.", "The joined cell has next to no gap in r²SCAN, so the offsets depend on how the states there are filled.", "The joined cell has rearranged, moving an atom of O in Bi₂GeO₅ by 2.3 Å, and another search could end elsewhere.", "The crystals have begun to react or mix, and the values include that. These atoms have lost at least half of their shortest bonds to their own crystal, and are bonded to the other: 1 Bi of Bi₂GeO₅ (from O to C) and 1 O of Bi₂GeO₅ (from Bi to C).", "Alone, the slab of C has rearranged, moving an atom of C by 1.3 Å. Its bare levels are that slab's, and the work is measured against it.", "Alone, the slab of Bi₂GeO₅ has rearranged, moving an atom of O by 2.2 Å. Its bare levels are that slab's, and the work is measured against it.", "The method joins the film to the table's slab again only where under 0.5 J/m² of work is left, so this joined cell is the search's own, and may not be the lowest. A lower one would have a higher work, and could have another line-up and dipole.", "The comparison with measurements had each search's own bare slabs and joined cell, so it doesn't test a work that is found this way.", "The comparison with measurements had no search of the whole zone, and took every spin–orbit shift from r²SCAN, so it doesn't test how the edges of Bi₂GeO₅ are found here."], "why_null": "Values of bare_ionisation_energy_eV, bare_electron_affinity_eV, work_of_separation_J_per_m2, interface_dipole_eV, valence_offset_eV, conduction_offset_eV and alignment that aren't known to be sound are left out."}, "run_times": ["structure search with the learned potential PET-MAD and D3 (258 atoms): 1,011 s on 16 vCPUs (AMD EPYC).", "r²SCAN+rVV10 potentials and edges of a bulk crystal in our DFT code, 2 runs (2 to 16 atoms): 7 to 19 s each on 16 vCPUs (AMD EPYC).", "HSE06 band edges of a bulk crystal in our DFT code, 2 runs (2 to 16 atoms): 4 to 34 s each on 16 vCPUs (AMD EPYC, Intel Xeon).", "r²SCAN+rVV10 relaxation of a slab in our DFT code, 3 runs (96 to 258 atoms): 143 to 2,144 s each on 16 vCPUs (AMD EPYC, Intel Xeon).", "r²SCAN+rVV10 single point of a slab in our DFT code, 3 runs (96 to 258 atoms): 53 to 333 s each on 16 vCPUs (AMD EPYC, Intel Xeon).", "r²SCAN+rVV10 single point of the table's slab in our DFT code (162 atoms): 84 s on 16 vCPUs (Intel Xeon).", "HSE06 band edges of C, at listed points and over the zone, in our DFT code (2 atoms): 6 s on 16 vCPUs (AMD EPYC).", "HSE06 band edges of Bi₂GeO₅, at listed points and over the zone, in our DFT code (16 atoms): 24 s on 16 vCPUs (Intel Xeon).", "HSE06 band edges of Bi₂GeO₅ over the zone, without and with spin–orbit coupling, each started from r²SCAN, in our DFT code (16 atoms): 368 s on 16 vCPUs (Intel Xeon)."]}